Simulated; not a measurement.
{"property": "segregation of a dopant, solute or vacancy to a planar fault", "host": "InP", "host_structure": "zinc-blende", "fault": "coherent twin boundary on (1 1 1)", "guest": "interstitial Cu, at a charge of +1", "series": ["Interstitials at the coherent twin boundary on (1 1 1) in zinc-blende InP"], "definition": "A segregation energy is that of the cell with the guest at a site, less that with it at the reference, 6.7 Å from the fault's middle. A negative one means that the fault binds the guest. The twin is a rotated one, which keeps the crystal's polarity. The cell has a uniform background of opposite charge, and no free carriers. The record is for this charge alone, which needn't be the stable one. The fault is polar: in r²SCAN an electron's potential energy steps by +0.015 eV across it, as the height rises towards the cation face. So a positive guest lies 0.015 eV higher anywhere below the fault, until free carriers screen the step. Its energies are shifted to count from the crystal on the other side, with the repeated cell's own field taken out. Every method takes r²SCAN's step, so they agree more than they otherwise would. ", "method": "r²SCAN in VASP 6.6.1, with plane waves and PAW, in a fixed periodic cell of 240 sites, in which the faults lie 17 Å apart and the guest 14.6 Å from its images. The learned potential PET-MAD, which knows no charge, relaxed 25 starts, in the empty spheres and bonds near the fault and far from it. r²SCAN relaxed every atom from 21 starts, among them the potential's lowest forms, shaken and without symmetry. It took the PAW files P, In and Cu, and our own optimiser moved the atoms. Any Bader charges are critic2's, on VASP's grid, and any moments are within the PAW spheres. The plane waves had a cutoff of 370 eV, with Gaussian smearing of 0.01 eV, and energies are taken to zero width. The k-mesh was 2×2×1, shifted off Γ. Each final structure was run with and without spin, unless it had closed shells and a gap of over 0.4 eV, and the lower state kept. HSE06 and PBEsol repeated the main sites as single points on r²SCAN's structures, at 370 and 370 eV. The structures were scaled by 0.998 for PBEsol, which brings the pure host to that functional's own volume. HSE06 began from r²SCAN's spin, at the one k-point (¼, ¼, ¼) and with a coarser grid for the orbitals, and its energies add r²SCAN's change from those to its own mesh and grid. There is no spin–orbit coupling, and no vibration or temperature. Neighbours are listed out to 3.14 Å, or to 1.22 times the nearest one's distance if that is more. The clean fault's and the perfect crystal's values are from smaller cells, with their own meshes and cutoffs. VASP's warning BRMIX is harmless where it comes from starting a charged cell with neutral atoms' densities.", "known_errors": "No segregation energy has been checked against a measurement. Wider or longer cells moved ten guests' energies by 0.003 eV (3%) on average, and at most by 0.019. A search with about three times the starts, and harder shakes, changed one of 32 cases drawn at random by over 0.01 eV: an interstitial H, by 0.08. None of those guests had a lone pair. Any checks and tests that are quoted were made in another program, our DFT code, on like cells. On 33 cases in semiconductors, the two programs' segregation energies differed on average by 0.005 eV (2%) in r²SCAN and 0.004 (2%) in HSE06, and at most by 0.04 of 1.5 eV.", "segregation_energy_on_the_lowest_site_found_in_the_fault's_own_layers_eV": {"r2SCAN": -0.009, "HSE06": 0.019, "PBEsol": 0.001}, "agreement": "A method is within 0.01 of zero, so the sign is unsure. They span 0.028, or 290% of their mean size.", "sites": [{"height_ang": 0.03, "segregation_energy_eV": {"r2SCAN": 0.094}, "r2SCAN": {"neighbours_ang": "1 P at 2.341, 2 P at 2.393, 1 In at 2.591, 2 In at 2.689", "bader_charge_e": 0.2, "gap_on_a_mesh_that_misses_the_band_edges_eV": 1.61}}, {"height_ang": 1.31, "segregation_energy_eV": {"r2SCAN": -0.009, "HSE06": 0.019, "PBEsol": 0.001}, "r2SCAN": {"neighbours_ang": "3 P at 2.372, 3 In at 2.736", "bader_charge_e": 0.2, "gap_on_a_mesh_that_misses_the_band_edges_eV": 1.58}}, {"height_ang": -2.33, "segregation_energy_eV": {"r2SCAN": 0.008}, "r2SCAN": {"neighbours_ang": "3 P at 2.387, 3 In at 2.782", "bader_charge_e": 0.3, "gap_on_a_mesh_that_misses_the_band_edges_eV": 1.59}}, {"height_ang": -3.0, "segregation_energy_eV": {"r2SCAN": 0.016}, "r2SCAN": {"neighbours_ang": "1 P at 2.501, 1 P at 2.507, 1 P at 2.528, 1 P at 2.533, 1 In at 3.038, 1 In at 3.049, 2 In at 3.060, 1 In at 3.069, 1 In at 3.081", "bader_charge_e": 0.3, "gap_on_a_mesh_that_misses_the_band_edges_eV": 1.6}}, {"height_ang": -3.24, "segregation_energy_eV": {"r2SCAN": -0.001}, "r2SCAN": {"neighbours_ang": "2 P at 2.385, 1 P at 2.392, 3 In at 2.779", "bader_charge_e": 0.3, "gap_on_a_mesh_that_misses_the_band_edges_eV": 1.61}}, {"height_ang": 3.61, "segregation_energy_eV": {"r2SCAN": -0.007}, "r2SCAN": {"neighbours_ang": "2 P at 2.383, 1 P at 2.389, 2 In at 2.764, 1 In at 2.768", "bader_charge_e": 0.3, "gap_on_a_mesh_that_misses_the_band_edges_eV": 1.61}}, {"height_ang": 3.85, "segregation_energy_eV": {"r2SCAN": 0.008}, "r2SCAN": {"neighbours_ang": "3 P at 2.504, 1 P at 2.565, 3 In at 3.031, 3 In at 3.085", "bader_charge_e": 0.3, "gap_on_a_mesh_that_misses_the_band_edges_eV": 1.59}}, {"height_ang": 4.51, "segregation_energy_eV": {"r2SCAN": 0.001}, "r2SCAN": {"neighbours_ang": "3 P at 2.391, 3 In at 2.793", "bader_charge_e": 0.3, "gap_on_a_mesh_that_misses_the_band_edges_eV": 1.59}}, {"height_ang": -5.69, "segregation_energy_eV": {"r2SCAN": 0.023}, "r2SCAN": {"neighbours_ang": "3 P at 2.383, 2 In at 2.763, 1 In at 2.767", "bader_charge_e": 0.3, "gap_on_a_mesh_that_misses_the_band_edges_eV": 1.58}}, {"height_ang": -6.49, "segregation_energy_eV": {"r2SCAN": 0.03}, "r2SCAN": {"neighbours_ang": "1 P at 2.484, 1 P at 2.508, 1 P at 2.513, 1 P at 2.576, 1 In at 3.012, 1 In at 3.020, 1 In at 3.044, 1 In at 3.072, 1 In at 3.098, 1 In at 3.104", "bader_charge_e": 0.3, "gap_on_a_mesh_that_misses_the_band_edges_eV": 1.6}}, {"height_ang": -6.67, "role": "the reference", "stands_at_eV": 0.015, "r2SCAN": {"neighbours_ang": "2 P at 2.386, 1 P at 2.394, 1 In at 2.773, 2 In at 2.781", "bader_charge_e": 0.3, "gap_on_a_mesh_that_misses_the_band_edges_eV": 1.6}}, {"height_ang": 8.06, "segregation_energy_eV": {"r2SCAN": 0.007}, "r2SCAN": {"neighbours_ang": "3 P at 2.383, 3 In at 2.761", "bader_charge_e": 0.3, "gap_on_a_mesh_that_misses_the_band_edges_eV": 1.59}}], "clean_fault_r2SCAN": {"energy_mJ_per_m2": 8.3, "expansion_along_the_normal_ang": 0.007, "volume_for_each_site_ang3": 26.29}, "perfect_crystal_r2SCAN": {"space_group": "F-43m (216)", "unstrained_cell_to_which_the_indices_refer": {"a_ang": 5.946, "b_ang": 5.946, "c_ang": 5.946, "alpha": 90.0, "beta": 90.0, "gamma": 90.0}, "bulk_modulus_at_fixed_shape_and_sites_GPa": 70, "unstrained_gap_on_its_own_denser_mesh_eV": 0.94}, "structures_r2SCAN": {"about": "The atoms are those nearest the guest, in Å from it, with z along the fault's normal.", "cell_ang": [[12.614, -7.283, 0.0], [0.0, 14.566, 0.0], [0.0, 0.0, 34.347]], "at_a_height_of_1.31_ang": ["Cu 0.000 0.000 0.000", "P 0.001 -2.370 -0.032", "P -2.054 1.186 -0.032", "P 2.053 1.187 -0.033", "In -2.233 -1.289 0.915", "In 2.234 -1.288 0.914", "In -0.001 2.580 0.914", "In 0.000 -2.429 -2.640", "In -2.104 1.216 -2.640", "In 2.105 1.215 -2.640", "P -2.116 -1.220 3.457", "P 2.117 -1.220 3.457", "P 0.000 2.446 3.457", "P -2.106 -1.215 -3.479", "P 2.105 -1.215 -3.479", "P 0.000 2.432 -3.479", "In 0.000 0.002 4.276"], "at_the_reference": ["Cu 0.000 0.000 0.000", "P -1.501 -1.519 1.066", "P 0.565 2.060 1.065", "P 0.560 -0.322 -2.305", "In -1.627 0.940 2.040", "In -1.630 -1.610 -1.575", "In 0.580 2.218 -1.576", "P 2.666 -1.539 1.082", "In 2.700 -1.558 -1.499", "In 0.584 -2.785 1.967", "In 2.705 0.887 1.967", "P -3.673 2.122 1.079", "P -3.675 -0.316 -2.374", "P -1.563 3.342 -2.374", "In -3.640 2.102 -1.495"]}, "run_times": ["r²SCAN relaxation of the perfect crystal, in VASP (2 atoms): 128 s on 16 vCPUs (AMD EPYC).", "r²SCAN relaxation of a fault, with single points of it and of the perfect crystal, in VASP, 2 runs (20 to 40 atoms): 197 to 671 s each on 32 vCPUs (AMD EPYC).", "a search of a guest's sites and forms on the learned potential PET-MAD (240 atoms): 277 s on 16 vCPUs (AMD EPYC).", "r²SCAN runs of the wide cell without a guest, in VASP, 2 runs (240 atoms): 1,046 to 3,933 s each on 32 vCPUs (AMD EPYC).", "r²SCAN relaxation and single point of a guest at one site, in VASP, 21 runs (241 atoms): 6,196 to 18,528 s each on 32 vCPUs (AMD EPYC, Intel Xeon).", "HSE06 single points on r²SCAN's structures, in VASP, 2 runs (241 atoms): 6,922 to 7,476 s each on 32 vCPUs (AMD EPYC).", "PBEsol search for the perfect crystal's volume, in VASP (2 atoms): 20 s on 16 vCPUs (AMD EPYC).", "PBEsol single points on r²SCAN's structures, in VASP, 2 runs (241 atoms): 1,263 to 2,515 s each on 32 vCPUs (AMD EPYC)."]}